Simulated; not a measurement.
{"formula": "La2VIr4Si3", "space_group": "P-4m2", "property": "Bader charges", "method": {"name": "r²SCAN, with Bader's analysis of the density", "program": "our DFT code", "known_error": "In our tests on over 100 crystals, our DFT code's and VASP's mean charges of an element differed by 0.01 e in the median, and by about 0.3 e at most, in perchlorates, where our DFT code's match a calculation with all the electrons."}, "notes": ["Sites are numbered by element in the order of the structure's list, and are given only where an element's atoms differ by 0.05 e or more.", "A Bader charge is not an oxidation state: in a salt it's usually smaller, and in an alloy it also counts how the atoms share the space.", "Our own script averages the atoms' charges, and gives any maximum of the density on a bond between two like atoms of a non-metal or metalloid to those atoms.", "Electrons between the atoms, as in an electride, count as an atom's unless the density has a maximum there.", "The values leave out spin–orbit coupling.", "The remaining notes are on the crystal's structure and ground state.", "r²SCAN can give a metal moments that are too large, or that the real one lacks, and can choose the wrong order."], "caution": "The crystal's structure or ground state is in some doubt; see the notes after the results.", "structure": {"cell": {"a": 4.166, "c": 10.227}, "sites": [["La", "2g", 0, 0.5, 0.2486], ["V", "1a", 0, 0, 0], ["Ir", "1c", 0.5, 0.5, 0.5], ["Ir", "1d", 0, 0, 0.5], ["Ir", "2g", 0, 0.5, 0.8676], ["Si", "1b", 0.5, 0.5, 0], ["Si", "2g", 0, 0.5, 0.624]], "relaxed_in": "r²SCAN", "starting_structure": "a guess, made by putting other elements into another crystal's structure, and relaxing or resizing it with learned potentials"}, "values": {"mean_charges_e": {"La": 1.58, "V": 1.09, "Ir": -1.62, "Si": 0.75}, "charges_of_unlike_sites_e": {"Ir1": -1.37, "Ir2": -1.4, "Ir3": -1.86, "Si1": 0.56, "Si2": 0.84}, "mean_basin_volumes_Å3": {"La": 19.5, "V": 10.7, "Ir": 23.0, "Si": 12.0}}, "ground_state": {"method": "r²SCAN", "program": "our DFT code", "energy_above_hull_meV_per_atom": 12, "magnetic_order": "antiferromagnetic"}, "notes_on_the_results": {"notes": ["The remaining notes are on the crystal's structure and ground state.", "In its magnetic order, a distortion shifts atoms by up to 0.02 Å, which is averaged out in the structure that is given."]}, "run_times": {"this_property": ["Our DFT code, r²SCAN single point with Bader charges (40 atoms, 216 k-points, spin-polarised): 9.7 min on 16 vCPUs (AMD EPYC)."]}}